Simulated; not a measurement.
{"material": "Cmcm V₂B₃(010) on F-43m ZnTe(110)", "family": "metals on semiconductors and insulators", "design": {"substrate": "ZnTe", "film": "V2B3", "fit": 1}, "method": "One abrupt interface between two stoichiometric slabs in vacuum, at 0 K, with the film strained to the substrate. Indices are on the axes of each space group's standard setting. Each crystal was relaxed beforehand in r²SCAN+rVV10 in VASP. The learned potential PET-MAD ranked its faces and endings, and with D3 chose the arrangement, and but for magnetic metals and some other magnets set the film's thinning and inner displacements and each slab's far face, which DFT holds as they are. r²SCAN+rVV10 in our DFT code (PAW, 480 eV, dipole correction) relaxed up to 6 Å on each side of the interface, and the same atoms of each slab alone, for up to three pairs of endings. The values are those of the pair with the highest work of separation less the cost of its two cuts, which is the potential's less what the bare slabs gain in DFT. Band edges are those of the unstrained bulk crystals in HSE06, plus any spin–orbit shift from r²SCAN in VASP, lined up by the atoms' potentials in each slab's middle, and followed to the interface along any field there.", "check_against_measurements": {"summary": "The barriers were compared with published measurements on 249 pairs, whatever face was measured and with a pair's two barriers related by its measured gap, and were 0.45 eV off for electrons and 0.53 for holes (root mean square), with the largest misses on wide gaps. Their differences between two substrates under one metal beat predicting none, though for electrons only narrowly without the gaps of over 5 eV, but those between two metals on one substrate didn't: they were 0.44 eV off against 0.38, though 70% of those measured at 0.2 eV or more had the right sign. The works were compared with those of 62 pairs, mostly from liquid drops on ceramics or glass and then raised by 28% (the median by which the solid metals' calculated surface energies exceed their liquids' measured surface tensions), and were 0.76 J/m² too high on average, most of all on nitrides, SiC and diamond, and their differences were worse than predicting none (1.04 against 0.54 J/m²). The dipole is unchecked. Where two metals' barriers were calculated to differ by 0.65 eV or more, the measured difference was typically a third of that, so a ranking of metals is the calculation's, and may not hold in real contacts. The 25 electron barriers that were calculated at 0.6 eV or less, with 1.5 eV or more for holes, were 0.5 eV too low on average. About a fifth of the library was added after this comparison: most of its magnets, ordered alloys and semimetals, every crystal of over 24 atoms, and those with Pr, Nd or a noble gas. Eleven electron barriers with those metals, seven of them Cr's, were then 0.77 eV off, or 0.43 without Cr on BN, which was 2.2 eV too low. Three more were stopped unfinished.", "properties": {"electron barrier": {"bar": "missed, with an error in a change of substrate of 0.63 eV, against a bar of 0.40 and 1.31 for predicting no change", "least_change_taken_as_resolved": "0.65 eV"}, "hole barrier": {"bar": "missed, with an error in a change of substrate of 0.80 eV, against a bar of 0.40 and 1.71 for predicting no change", "least_change_taken_as_resolved": "0.8 eV"}}, "failed": {"a barrier's change between two metals on one substrate": "an error of 0.44 eV, against a bar of 0.40 and 0.38 for predicting no change", "work of separation": "an error in a change of 1.04 J/m², against a bar of 0.45 and 0.54 for predicting no change"}}, "known_limit": "Against measurements of liquid metals on crystals with a gap, this method's works of separation did worse than predicting no change. They are those of ideal, clean faces, and can be many times the measured ones, above all on diamond, SiC and nitrides. Our DFT code often warns that a k-mesh, which is shifted off Γ, lacks the crystal's symmetry. For 107 bulk crystals with that warning, the HSE06 gaps were within 0.1 eV of VASP's. Its effect on the slabs is untested.", "warnings": ["Nothing tests how far the two crystals would react in time, or whether this interface could be grown. Other faces, endings or oxygen contents can give very different values."], "caution": "Some of these results are doubtful; see the notes after them.", "substrate": {"formula": "ZnTe", "space_group": "F-43m", "lattice_lengths_A": [6.085, 6.085, 6.085], "face": "(110)", "cells_in_the_ending": 1, "outer_planes_before_relaxing": "ZnTe, ZnTe at 2.2 Å", "on_the_relaxed_bare_face": "each element's outermost atom lies at a depth of 0.0 Å for Te and 0.7 Å for Zn", "hse06_gap_eV": 2.03, "r2scan_rvv10_gap_without_spin_orbit_coupling_eV": 1.83, "spin_orbit_coupling_included": true, "bare_ionisation_energy_eV": 5.37, "bare_electron_affinity_eV": 3.34}, "film": {"formula": "V2B3", "space_group": "Cmcm", "lattice_lengths_A": [3.02, 18.328, 2.968], "face": "(010)", "cells_in_the_ending": 1, "outer_planes_before_relaxing": "V, B at 0.7 Å, B at 1.6 Å, V at 2.5 Å", "on_the_relaxed_bare_face": "each element's outermost atom lies at a depth of 0.0 Å for V and 0.6 Å for B", "note": "The lattice lengths are the unstrained crystal's, and the bare levels the strained film's.", "bare_work_function_eV": 4.21}, "fit": "6 cells of V₂B₃(010) on 2 of ZnTe(110), with [100] along [001], in 52.4 Å² and 156 atoms; the film is strained by +0.7% and −3.4% in the plane and +0.5% along its normal", "values": {"electron_barrier_eV": 0.97, "hole_barrier_eV": 1.06, "work_of_separation_J_per_m2": 2.01, "shortest_distance_across_A": 2.26, "interface_dipole_eV": -0.1}, "standard_errors": {}, "definitions": {"electron_barrier_eV": "The substrate's conduction edge less the Fermi level.", "hole_barrier_eV": "The Fermi level less the substrate's valence edge.", "work_of_separation_J_per_m2": "The energy to part the interface into two relaxed slabs, with the film still strained.", "shortest_distance_across_A": "The shortest distance between an atom of the substrate and one of the film.", "interface_dipole_eV": "How far joining raises the film's levels against the substrate's, from where a common vacuum level puts them."}, "search": ["the learned potential PET-MAD, with D3's dispersion, relaxed 32 placings, and has a work of separation of 2.35 J/m² for this one", "ZnTe ends, before relaxing and in one cell of its face, in ZnTe, ZnTe at 2.2 Å", "V₂B₃ ends, before relaxing and in one cell of its face, in V, B at 0.7 Å, B at 1.6 Å, V at 2.5 Å"], "other_endings": [], "bonding": "shortest distance across 2.26 Å (B–Zn, the film's atom first); contacts within 1.17 times their covalent radii and 0.7 Å of both atoms' shortest: B–Zn 3.8 per nm² at 2.26–2.32 Å, V–Zn 15.3 per nm² at 2.63–2.79 Å, V–Te 15.3 per nm² at 2.69–3.17 Å", "structure": {"cell_A": [[0.0, 6.085, 0.0], [-8.606, 0.0, 0.0], [0.0, 0.0, 50.4]], "symbols": "Zn Te Zn Te Zn Te Zn Te Zn Te Zn Te Zn Te Zn Te Zn Te Zn Te Zn Te Zn Te Zn Te Zn Te Zn Te Zn Te Zn Te Zn Te V B B V B B V B B V V B B V B B V B B V V B B V B B V B B V V B B V B B V B B V V B B V B B V B B V V B B V B B V B B V V B B V B B V B B V V B B V B B V B B V V B B V B B V B B V V B B V B B V B B V V B B V B B V B B V V B B V B B V B B V", "substrate_atoms": 36, "positions_from_the_learned_potential_A": [[-4.31, 5.62, 7.9], [-2.15, 4.4, 7.18], [-2.15, 3.06, 9.44], [-4.31, 1.53, 9.54], [-4.3, 6.07, 11.69], [-2.15, 4.55, 11.64], [-2.15, 3.04, 13.81], [-4.3, 1.52, 13.81], [-4.3, 0.0, 15.96], [-2.15, 4.56, 15.96], [-2.15, 3.04, 18.11], [-4.3, 1.52, 18.11], [-4.31, 0.01, 20.26], [-2.15, 4.6, 20.23], [-2.07, 2.97, 22.21], [-4.27, 1.55, 22.44], [-3.76, 1.11, 24.99], [-1.41, 4.2, 24.62], [-0.01, 5.62, 7.9], [-6.46, 4.4, 7.18], [-6.46, 3.06, 9.44], [-0.0, 1.53, 9.54], [-8.61, 6.07, 11.69], [-6.45, 4.55, 11.64], [-6.45, 3.04, 13.81], [0.0, 1.52, 13.81], [0.0, 0.0, 15.96], [-6.45, 4.56, 15.96], [-6.45, 3.04, 18.11], [0.0, 1.52, 18.11], [-8.6, 6.07, 20.23], [-6.45, 4.57, 20.26], [-6.47, 2.99, 22.32], [-8.58, 1.4, 22.46], [-1.1, 1.13, 24.91], [-6.41, 4.21, 24.71], [-3.83, 4.2, 43.22], [-5.26, 2.67, 42.72], [-3.83, 5.72, 41.73], [-5.26, 4.2, 40.82], [-3.83, 5.72, 40.0], [-5.27, 2.68, 39.13], [-3.83, 4.2, 38.27], [-5.27, 5.72, 37.4], [-3.83, 5.72, 36.45], [-5.27, 4.2, 35.79], [-3.83, 5.72, 34.14], [-5.27, 4.2, 33.48], [-3.83, 4.2, 32.53], [-5.27, 5.72, 31.66], [-3.83, 4.2, 30.82], [-5.26, 4.2, 29.95], [-3.83, 2.67, 29.1], [-5.25, 4.2, 28.24], [-3.83, 4.19, 27.29], [-5.29, 2.7, 26.66], [-3.83, 1.15, 43.22], [-5.26, 5.72, 42.72], [-3.83, 2.68, 41.73], [-5.26, 1.16, 40.82], [-3.83, 2.68, 40.0], [-5.27, 5.72, 39.13], [-3.83, 1.16, 38.27], [-5.27, 2.68, 37.4], [-3.83, 2.68, 36.45], [-5.27, 1.16, 35.79], [-3.83, 2.68, 34.14], [-5.27, 1.16, 33.48], [-3.83, 1.16, 32.53], [-5.27, 2.68, 31.66], [-3.83, 1.16, 30.81], [-5.27, 1.16, 29.93], [-3.83, 5.73, 29.1], [-5.28, 1.15, 28.2], [-3.84, 1.16, 27.28], [-5.28, 5.69, 26.66], [-6.7, 4.2, 43.22], [-8.13, 2.67, 42.72], [-6.7, 5.72, 41.73], [-8.13, 4.2, 40.82], [-6.7, 5.72, 40.0], [-8.13, 2.68, 39.13], [-6.7, 4.2, 38.27], [-8.13, 5.72, 37.4], [-6.7, 5.72, 36.45], [-8.13, 4.2, 35.79], [-6.7, 5.72, 34.14], [-8.13, 4.2, 33.48], [-6.7, 4.2, 32.53], [-8.13, 5.72, 31.66], [-6.7, 4.2, 30.82], [-8.14, 4.2, 29.96], [-6.7, 2.68, 29.1], [-8.14, 4.2, 28.25], [-6.7, 4.2, 27.42], [-8.13, 2.78, 26.57], [-6.7, 1.15, 43.22], [-8.13, 5.72, 42.72], [-6.7, 2.68, 41.73], [-8.13, 1.16, 40.82], [-6.7, 2.68, 40.0], [-8.13, 5.72, 39.13], [-6.7, 1.16, 38.27], [-8.13, 2.68, 37.4], [-6.7, 2.68, 36.45], [-8.13, 1.16, 35.79], [-6.7, 2.68, 34.14], [-8.13, 1.16, 33.48], [-6.7, 1.16, 32.53], [-8.13, 2.68, 31.66], [-6.7, 1.16, 30.81], [-8.13, 1.16, 29.92], [-6.7, 5.72, 29.1], [-8.13, 1.15, 28.15], [-6.71, 1.15, 27.21], [-8.12, 5.61, 26.57], [-0.96, 4.2, 43.22], [-2.39, 2.67, 42.72], [-0.96, 5.72, 41.73], [-2.4, 4.2, 40.82], [-0.96, 5.72, 40.0], [-2.4, 2.68, 39.13], [-0.96, 4.2, 38.27], [-2.4, 5.72, 37.4], [-0.96, 5.72, 36.45], [-2.4, 4.2, 35.79], [-0.96, 5.72, 34.14], [-2.4, 4.2, 33.48], [-0.96, 4.2, 32.53], [-2.4, 5.72, 31.66], [-0.97, 4.2, 30.82], [-2.4, 4.2, 29.95], [-0.96, 2.67, 29.09], [-2.41, 4.2, 28.23], [-0.96, 4.2, 27.39], [-2.38, 2.7, 26.65], [-0.96, 1.15, 43.22], [-2.39, 5.72, 42.72], [-0.96, 2.68, 41.73], [-2.4, 1.16, 40.82], [-0.96, 2.68, 40.0], [-2.4, 5.72, 39.13], [-0.96, 1.16, 38.27], [-2.4, 2.68, 37.4], [-0.96, 2.68, 36.45], [-2.4, 1.16, 35.79], [-0.96, 2.68, 34.14], [-2.4, 1.16, 33.48], [-0.96, 1.16, 32.53], [-2.4, 2.68, 31.66], [-0.96, 1.16, 30.81], [-2.4, 1.15, 29.93], [-0.96, 5.72, 29.09], [-2.39, 1.15, 28.19], [-0.94, 1.15, 27.23], [-2.4, 5.69, 26.64]], "relaxed_positions_A": [[-4.31, 5.62, 7.9], [-2.15, 4.4, 7.18], [-2.15, 3.06, 9.44], [-4.31, 1.53, 9.54], [-4.3, 6.07, 11.69], [-2.15, 4.55, 11.64], [-2.15, 3.04, 13.81], [-4.3, 1.52, 13.81], [-4.3, 0.0, 15.96], [-2.15, 4.56, 15.96], [-2.15, 3.04, 18.11], [-4.3, 1.52, 18.11], [-4.33, 0.01, 20.28], [-2.17, 4.61, 20.21], [-2.11, 2.95, 22.18], [-4.3, 1.53, 22.44], [-3.78, 1.1, 25.0], [-1.48, 4.19, 24.6], [-0.01, 5.62, 7.9], [-6.46, 4.4, 7.18], [-6.46, 3.06, 9.44], [-0.0, 1.53, 9.54], [-8.61, 6.07, 11.69], [-6.45, 4.55, 11.64], [-6.45, 3.04, 13.81], [0.0, 1.52, 13.81], [0.0, 0.0, 15.96], [-6.45, 4.56, 15.96], [-6.45, 3.04, 18.11], [0.0, 1.52, 18.11], [-8.61, 6.07, 20.25], [-6.47, 4.56, 20.26], [-6.49, 2.98, 22.34], [-8.61, 1.4, 22.46], [-1.06, 1.13, 24.94], [-6.44, 4.19, 24.73], [-3.82, 4.2, 43.26], [-5.26, 2.67, 42.75], [-3.82, 5.72, 41.77], [-5.26, 4.2, 40.85], [-3.82, 5.72, 40.04], [-5.26, 2.68, 39.16], [-3.82, 4.2, 38.3], [-5.26, 5.72, 37.44], [-3.82, 5.72, 36.48], [-5.26, 4.2, 35.83], [-3.82, 5.72, 34.17], [-5.26, 4.2, 33.51], [-3.82, 4.2, 32.56], [-5.26, 5.72, 31.69], [-3.82, 4.2, 30.85], [-5.26, 4.2, 29.97], [-3.83, 2.68, 29.12], [-5.24, 4.2, 28.25], [-3.83, 4.2, 27.3], [-5.28, 2.71, 26.67], [-3.82, 1.16, 43.26], [-5.26, 5.72, 42.75], [-3.82, 2.68, 41.77], [-5.26, 1.16, 40.85], [-3.82, 2.68, 40.04], [-5.26, 5.72, 39.16], [-3.82, 1.16, 38.3], [-5.26, 2.68, 37.44], [-3.82, 2.68, 36.48], [-5.26, 1.16, 35.83], [-3.82, 2.68, 34.17], [-5.26, 1.16, 33.51], [-3.82, 1.16, 32.56], [-5.26, 2.68, 31.69], [-3.82, 1.16, 30.84], [-5.26, 1.16, 29.95], [-3.83, 5.72, 29.12], [-5.26, 1.16, 28.21], [-3.83, 1.16, 27.27], [-5.27, 5.69, 26.67], [-6.69, 4.2, 43.26], [-8.12, 2.67, 42.75], [-6.69, 5.72, 41.77], [-8.13, 4.2, 40.85], [-6.69, 5.72, 40.04], [-8.13, 2.68, 39.16], [-6.69, 4.2, 38.3], [-8.13, 5.72, 37.44], [-6.69, 5.72, 36.48], [-8.13, 4.2, 35.83], [-6.69, 5.72, 34.17], [-8.13, 4.2, 33.51], [-6.69, 4.2, 32.56], [-8.13, 5.72, 31.69], [-6.69, 4.2, 30.85], [-8.13, 4.2, 29.97], [-6.69, 2.67, 29.12], [-8.13, 4.2, 28.25], [-6.69, 4.2, 27.41], [-8.11, 2.77, 26.58], [-6.69, 1.16, 43.26], [-8.12, 5.72, 42.75], [-6.69, 2.68, 41.77], [-8.13, 1.16, 40.85], [-6.69, 2.68, 40.04], [-8.13, 5.72, 39.16], [-6.69, 1.16, 38.3], [-8.13, 2.68, 37.44], [-6.69, 2.68, 36.48], [-8.13, 1.16, 35.83], [-6.69, 2.68, 34.17], [-8.13, 1.16, 33.51], [-6.69, 1.16, 32.56], [-8.13, 2.68, 31.69], [-6.7, 1.16, 30.84], [-8.13, 1.16, 29.94], [-6.69, 5.73, 29.12], [-8.13, 1.16, 28.17], [-6.7, 1.16, 27.26], [-8.1, 5.64, 26.6], [-0.95, 4.2, 43.26], [-2.39, 2.67, 42.75], [-0.95, 5.72, 41.77], [-2.39, 4.2, 40.85], [-0.96, 5.72, 40.04], [-2.39, 2.68, 39.16], [-0.96, 4.2, 38.3], [-2.39, 5.72, 37.44], [-0.96, 5.72, 36.48], [-2.39, 4.2, 35.83], [-0.96, 5.72, 34.17], [-2.39, 4.2, 33.51], [-0.96, 4.2, 32.56], [-2.39, 5.72, 31.69], [-0.96, 4.2, 30.84], [-2.39, 4.2, 29.97], [-0.96, 2.66, 29.11], [-2.4, 4.2, 28.25], [-0.95, 4.21, 27.38], [-2.39, 2.72, 26.65], [-0.95, 1.16, 43.26], [-2.39, 5.72, 42.75], [-0.95, 2.68, 41.77], [-2.39, 1.16, 40.85], [-0.96, 2.68, 40.04], [-2.39, 5.72, 39.16], [-0.96, 1.16, 38.3], [-2.39, 2.68, 37.44], [-0.96, 2.68, 36.48], [-2.39, 1.16, 35.83], [-0.96, 2.68, 34.17], [-2.39, 1.16, 33.51], [-0.96, 1.16, 32.56], [-2.39, 2.68, 31.69], [-0.95, 1.16, 30.84], [-2.39, 1.16, 29.95], [-0.96, 5.74, 29.11], [-2.39, 1.16, 28.19], [-0.94, 1.15, 27.26], [-2.39, 5.68, 26.65]], "largest_force_eV_per_A": 0.018}, "notes_on_the_results": {"warnings": ["The joined cell has rearranged, moving an atom of Zn in ZnTe by 1.6 Å, and another search could end elsewhere.", "The crystals have begun to react or mix, and the values include that. These atoms have lost at least half of their shortest bonds to their own crystal, and are bonded to the other: 1 Zn of ZnTe (from Te to B) and 1 Te of ZnTe (from Zn to V)."]}, "run_times": ["structure search with the learned potential PET-MAD and D3 (156 atoms): 216 s on 16 vCPUs (AMD EPYC).", "r²SCAN+rVV10 potentials and edges of a bulk crystal in our DFT code (2 atoms): 4 s on 16 vCPUs (AMD EPYC).", "HSE06 band edges of a bulk crystal in our DFT code (2 atoms): 26 s on 16 vCPUs (Intel Xeon).", "r²SCAN+rVV10 relaxation of a slab in our DFT code, 3 runs (36 to 156 atoms): 44 to 516 s each on 16 vCPUs (Intel Xeon).", "r²SCAN+rVV10 single point of a slab in our DFT code, 3 runs (36 to 156 atoms): 51 to 734 s each on 16 vCPUs (Intel Xeon)."]}